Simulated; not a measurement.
{"formula": "Hf2Mn17", "space_group": "P1", "property": "magnetic ground state among collinear orders", "method": {"name": "r²SCAN", "program": "dft", "known_error": "On metals of V to Ni other than oxides and halides in our tests, it told rightly whether a magnet has a net moment or is an antiferromagnet in 82 of 96, made strong magnets' net moments 14% too large on average, and gave moments to 13 of 22 that have no magnetic order. Its competing phases and elements may have used any of our builds. Put on one zero, their energies agreed within 0.13 meV per atom in nine of ten, but about one magnetic run in fifty ended in another state."}, "notes": ["The moments are spins alone, and a site's is that within a sphere whose radius is about 0.4 of its atom's shortest bond.", "A label such as Hf2 counts that element's sites, in the structure's order.", "The values with spin–orbit coupling rest on a further run, with no atom moved and the spins started along c. All the others leave it out.", "Plain r²SCAN's moments in the antiferromagnetic metals that we tested were about right where the measured ones are large, but 1 to 2 μB too high where those are about 2 μB or less. Plain r²SCAN also gives moments, small or large, to many metals that have no magnetic order.", "r²SCAN's large moments on Mn made several metals' volumes over 5% too large in our tests."], "caution": "Some of these results are doubtful; see the notes after them.", "structure": {"cell": {"a": 6.555, "b": 6.591, "c": 6.607, "alpha": 82.19, "beta": 82.88, "gamma": 82.56}, "sites": [["Hf", "1a", 0, 0, 0], ["Hf", "1a", 0.329, 0.315, 0.337], ["Mn", "1a", 0.0106, 0.017, 0.5352], ["Mn", "1a", 0.0138, 0.5336, 0.0189], ["Mn", "1a", 0.1723, 0.6704, 0.6707], ["Mn", "1a", 0.3084, 0.3106, 0.826], ["Mn", "1a", 0.3117, 0.8313, 0.31], ["Mn", "1a", 0.3738, 0.6534, 0.9848], ["Mn", "1a", 0.3821, 0.9541, 0.6723], ["Mn", "1a", 0.5183, 0.0118, 0.0281], ["Mn", "1a", 0.5699, 0.5754, 0.5585], ["Mn", "1a", 0.6511, 0.1798, 0.665], ["Mn", "1a", 0.6692, 0.6641, 0.1726], ["Mn", "1a", 0.6727, 0.3641, 0.9655], ["Mn", "1a", 0.6823, 0.9561, 0.3677], ["Mn", "1a", 0.7536, 0.7627, 0.781], ["Mn", "1a", 0.8145, 0.3198, 0.3088], ["Mn", "1a", 0.9683, 0.3651, 0.6688], ["Mn", "1a", 0.9745, 0.659, 0.3736]], "relaxed_in": "r²SCAN", "starting_structure": "a guess, made by putting other elements into a known structure and scaling its cell"}, "values": {"magnetic_order": "antiferromagnetic", "kind_of_order_is_decided_in_this_method": false, "net_moment_μB_per_formula_unit": 0.0, "site_moments_μB": {"Hf2": [0.07, -0.07], "Hf1": [0.04, -0.04], "Mn9": [3.54, -3.54], "Mn14": [3.46, -3.46], "Mn11": [1.06, -1.06], "Mn10": [3.03, -3.03], "Mn3": [3.18, -3.18], "Mn16": [3.44, -3.44], "Mn7": [3.11, -3.11], "Mn6": [3.33, -3.33], "Mn17": [3.31, -3.31], "Mn13": [3.33, -3.33], "Mn12": [3.34, -3.34], "Mn8": [3.15, -3.15], "Mn15": [3.3, -3.3], "Mn1": [3.36, -3.36], "Mn4": [3.45, -3.45], "Mn2": [3.21, -3.21], "Mn5": [3.4, -3.4]}, "with_spin_orbit": {"sizes_of_spin_moments_μB": {"Mn": {"from": 1.06, "to": 3.53}}}, "without_it_on_the_same_k_points": {"sizes_of_spin_moments_μB": {"Mn": {"from": 1.06, "to": 3.54}}}, "list_of_orders": [{"order": "the ground state's order (spins opposed in 3/5 of the Mn–Mn pairs at 2.52 Å, 2/3 at 2.55 Å and 8/9 at 2.58 Å)", "energy_meV_per_magnetic_atom": -287}, {"order": "spins opposed in 52% of the Mn–Mn pairs at 2.52 Å, 2/3 at 2.55 Å and 8/9 at 2.58 Å", "energy_meV_per_magnetic_atom": -271}, {"order": "spins opposed in 52% of the Mn–Mn pairs at 2.52 Å, 1/3 at 2.55 Å and 8/9 at 2.58 Å", "energy_meV_per_magnetic_atom": -270}, {"order": "spins opposed in 72% of the Mn–Mn pairs at 2.52 Å, none at 2.55 Å and 2/3 at 2.58 Å", "energy_meV_per_magnetic_atom": -264}, {"order": "parallel spins on Mn with Hf opposed", "energy_meV_per_magnetic_atom": 0}]}, "ground_state": {"method": "r²SCAN", "program": "dft", "energy_above_hull_meV_per_atom": 107}, "notes_on_the_results": {"notes": ["By their coarse meshes of k-points, the list's energies can be several meV off.", "The crystal's relaxation began in space group R-3m with 19 atoms in the primitive cell, and didn't keep that symmetry.", "The magnetic order is undecided, since the lowest states are too close to rank with confidence. One of them has a net moment of 1.0 μB per formula unit, and the values are for another. Spins are opposed in all of the Mn5–Mn8 pairs at 2.43 Å and in all of the Mn11–Mn6 pairs at 2.44 Å.", "This is the lowest state found from 102 collinear starts. The list's distances and energies, per Mn, are from rougher runs with fewer k-points, on one structure from earlier in the search, far from the final one. With the two compared states relaxed and with the full k-points, this state lies 52 meV per Mn below the state that parallel spins led to. Some spins of a parallel start turned over by themselves, so there is no relaxed parallel state to compare with. The list leaves out further states, from −259 up.", "By our own fit to the orders' energies, the couplings compete. So a non-collinear order, which this search leaves out, is likely to be lower."]}}